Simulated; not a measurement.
{"formula": "Sr4IrCl3", "space_group": "P2/c", "property": "plasma frequency and Fermi velocity", "method": {"name": "r²SCAN+rVV10", "program": "The DFT code and BoltzTraP2 26.3.1", "known_error": "In our tests on 28 metals, its plasma frequencies missed the measured ones by 13% in the median and were mostly too high, most of all in the magnets Fe and FeSn, at 1.7 and 2.6 times the measured."}, "notes": ["BoltzTraP2 interpolated the bands from 1241 irreducible k-points. The sums over the Fermi surface are at 300 K, without spin–orbit coupling. The plasma frequency is Drude's, unscreened. All electrons are taken to have one mean free path λ, which isn't calculated. Correlations that make electrons heavier are left out.", "These are the figures of the magnetic order that is given, and can change much with that order.", "The remaining notes are on the crystal's structure and ground state.", "Without a U, r²SCAN+rVV10 can turn an insulating oxide or halide with moments into a metal."], "caution": "Some of these results are doubtful; see the notes after them.", "values": {"plasma_frequency_eV": 0.68, "rms_fermi_velocity_1e5_m_per_s": 2.33, "resistivity_times_mean_free_path_1e-16_ohm_m2": 294, "lowest_plasma_frequency_eV": 0.25, "highest_plasma_frequency_eV": 1.09, "resistivity_times_mean_free_path_along_best_axis_1e-16_ohm_m2": 125, "resistivity_times_mean_free_path_along_worst_axis_1e-16_ohm_m2": null}, "structure": {"cell": {"a": 7.445, "b": 9.111, "c": 7.451, "beta": 107.92}, "sites": [["Sr", "4g", 0.2324, 0.101, 0.4942], ["Sr", "4g", 0.2295, 0.3486, 0.9678], ["Ir", "2e", 0, 0.876, 0.25], ["Cl", "2e", 0, 0.3964, 0.25], ["Cl", "2f", 0.5, 0.1642, 0.25], ["Cl", "2f", 0.5, 0.5685, 0.25]], "relaxed_in": "r²SCAN+rVV10", "starting_structure": "a guess, made by putting other elements into a known structure and scaling its cell"}, "ground_state": {"method": "r²SCAN+rVV10", "program": "dft", "energy_above_hull_meV_per_atom": null, "magnetic_order": "antiferromagnetic"}, "notes_on_the_results": {"notes": ["The plasma frequency is 1.09 eV at 4° from c, 0.36 along b and 0.25 at 4° from the normal to the bc plane, with a root mean square of 0.68. On their own k-mesh, these sums have 0.098 states per eV and atom at the Fermi level.", "The resistivity times λ is 125 × 10⁻¹⁶ Ω m² at 5° from c, 732 along b and 1200 at 5° from the normal to the bc plane, with a harmonic mean of 294. A product of over 999 isn't given as a value, since it is only rough, and the k-mesh's noise can make it far too low.", "In this method it has few carriers, whose number rests on a slight overlap of the bands, so these figures are only rough.", "The remaining notes are on the crystal's structure and ground state.", "The spin density's absolute value adds up to 1.13 μB per formula unit, and the moments within atomic spheres, without their signs, to 0.15. Before it's relaxed, this state lies 3.6 meV per atom below the one without spin, and 3.6 on a finer k-mesh. Another pattern of the spins is too close in energy to rank, so the pattern is in doubt, and with it the bands near the Fermi level. DFT often gives a metal weak moments that the real one lacks, so this one's may not be real.", "The ground state leaves out spin–orbit coupling, which would change its few states at the Fermi level.", "A further run with spin–orbit coupling ended with markedly other moments than the ground state's, which may or may not be the coupling's doing.", "The energy above the hull has no value, since the competing phases weren't searched for spins that no one atom holds, which could lower them too. The crystal's state without spin lies at least 98 meV per atom above the hull, by our list of measured and predicted phases in the same method, and perhaps much more."]}, "run_times": {"this_property": ["r²SCAN+rVV10 single point with band energies, 10 runs (32 atoms, 112 k-points, spin-polarised): from 3.5 min (bands at 320 k-points) to 28 min (bands at 620 k-points) on 16 vCPUs (Intel Xeon), summing to 90 min.", "BoltzTraP2, band interpolation and Boltzmann transport, 5 runs (32 atoms, 16 bands): from 3 s (32 irreducible k-points) to 9 s (1,241 irreducible k-points) on 16 vCPUs, summing to 26 s.", "Together these used 24 vCPU-hours."]}}